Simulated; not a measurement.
{"formula": "NaTlS2O7", "space_group": "P-1", "property": "effective masses", "method": {"name": "r²SCAN without spin–orbit coupling or phonons, as the bare bands' conductivity masses, averaged over each edge's carriers at 300 K", "program": "The DFT code and BoltzTraP2 26.3.1"}, "notes": ["A carrier's mass is the harmonic mean over directions.", "The distance to the next band is the least at one k-point, among the states within 0.1 eV of the edge.", "Spin–orbit coupling on its heavy atoms can change the masses markedly.", "Coordinates of k are in the reciprocal axes of the conventional cell.", "The remaining notes are on the crystal's structure and ground state.", "The gap in r²SCAN is typically 20 to 30% too narrow, by our tests.", "With spin–orbit coupling a gap in r²SCAN is usually too narrow, so it needn't be nearer the real one than the gap without."], "caution": "Some of these results are doubtful; see the notes after them.", "values": {"electron_mass_mₑ": 0.82, "electron_masses_by_direction_mₑ": {"at 19° from [1−10]": 0.7, "at 19° from [101]": 0.82, "at 15° from [110]": 0.99}, "electron_density_of_states_mass_mₑ": 0.81, "effective_density_of_conduction_states_at_300_K_per_cm3": 1.8e+19, "conduction_bottom_at": "zone-boundary point k = (0.5, −0.5, 0)", "distance_to_the_next_conduction_band_eV": 0.34, "hole_mass_mₑ": 6.0, "hole_masses_by_direction_mₑ": {"at 23° from a": 4.4, "at 16° from [110]": 6.4, "at 10° from the normal to the ab plane": 8.8}, "hole_density_of_states_mass_mₑ": 7.4, "effective_density_of_valence_states_at_300_K_per_cm3": 5e+20, "valence_top_at": "near k = (0.36, −0.06, 0.23)", "distance_to_the_next_valence_band_eV": 0.01}, "structure": {"cell": {"a": 5.955, "b": 7.274, "c": 7.587, "alpha": 100.46, "beta": 90.82, "gamma": 93.68}, "sites": [["Na", "2i", 0.2014, 0.1458, 0.3981], ["Tl", "2i", 0.2211, 0.2836, 0.9268], ["S", "2i", 0.2806, 0.6723, 0.4167], ["S", "2i", 0.2957, 0.7844, 0.8058], ["O", "2i", 0.0963, 0.8902, 0.8074], ["O", "2i", 0.1104, 0.8068, 0.4092], ["O", "2i", 0.2251, 0.4878, 0.3135], ["O", "2i", 0.2721, 0.6253, 0.6222], ["O", "2i", 0.2974, 0.6683, 0.9421], ["O", "2i", 0.4931, 0.25, 0.6027], ["O", "2i", 0.4958, 0.1046, 0.2042]], "relaxed_in": "r²SCAN", "starting_structure": "a guess, made by putting other elements into another crystal's structure, and relaxing or resizing it with learned potentials"}, "ground_state": {"method": "r²SCAN", "program": "dft", "energy_above_hull_meV_per_atom": 0, "magnetic_order": "none"}, "notes_on_the_results": {"on_the_method": {"known_error": "We have no test on bands as narrow as its holes', whose masses depend strongly on the functional, and whose real carriers often hop as small polarons."}}, "run_times": {"this_property": ["r²SCAN single point with band energies, 5 runs (22 atoms, 36 k-points): from 12 s (bands at 259 k-points) to 38 s (bands at 320 k-points) on 16 vCPUs (Intel Xeon), summing to 2.0 min.", "r²SCAN single point with band energies (22 atoms, 36 k-points, bands at 1 k-point): 16 s on 4 vCPUs (Intel Xeon).", "BoltzTraP2, band interpolation and Boltzmann transport (22 atoms, 7 bands, 600 irreducible k-points): 7 s on 4 vCPUs (Intel Xeon).", "Together these used 34 vCPU-minutes."]}}